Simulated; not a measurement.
{"formula": "FrRaNbS4", "space_group": "P2_1/m", "property": "Bader charges", "method": {"name": "r²SCAN+rVV10, with Bader's analysis of the density", "program": "our DFT code", "known_error": "In our tests on over 100 crystals, our DFT code's and VASP's mean charges of an element differed by 0.01 e in the median, and by about 0.3 e at most, in perchlorates, where our DFT code's match a calculation with all the electrons."}, "notes": ["Sites are numbered by element in the order of the structure's list, and are given only where an element's atoms differ by 0.05 e or more.", "A Bader charge is not an oxidation state: in a salt it's usually smaller, and in an alloy it also counts how the atoms share the space.", "Our own script averages the atoms' charges, and gives any maximum of the density on a bond between two like atoms of a non-metal or metalloid to those atoms.", "The values leave out spin–orbit coupling.", "The remaining notes are on the crystal's structure and ground state.", "Nearly all the compounds of Fr and Ra from which the hull is built are copies of like elements' compounds, so a missing competing phase is likelier than usual.", "The gap in r²SCAN+rVV10 is typically 20 to 30% too narrow, by our tests."], "caution": "The crystal's structure or ground state is in some doubt; see the notes after the results.", "values": {"mean_charges_e": {"Fr": 0.85, "Ra": 1.54, "Nb": 1.89, "S": -1.07}, "charges_of_unlike_sites_e": {"S1": -1.14, "S2": -1.06, "S3": -1.04}, "mean_basin_volumes_Å3": {"Fr": 43.3, "Ra": 30.9, "Nb": 14.1, "S": 35.6}}, "structure": {"cell": {"a": 6.85, "b": 7.118, "c": 10.125, "beta": 110.86}, "sites": [["Fr", "2e", 0.1394, 0.25, 0.4076], ["Ra", "2e", 0.2845, 0.25, 0.9754], ["Nb", "2e", 0.6642, 0.25, 0.7889], ["S", "2e", 0.8396, 0.25, 0.0298], ["S", "2e", 0.8942, 0.25, 0.6746], ["S", "4f", 0.5463, 0.0056, 0.2608]], "relaxed_in": "r²SCAN+rVV10", "starting_structure": "a guess, made by putting other elements into another crystal's structure, with its cell estimated from like compounds, by learned potentials and a fit to DFT's volumes"}, "ground_state": {"method": "r²SCAN+rVV10", "program": "our DFT code", "energy_above_hull_meV_per_atom": 0, "magnetic_order": "none"}, "notes_on_the_results": {"notes": ["The remaining notes are on the crystal's structure and ground state.", "The crystal's relaxation moved far from the starting structure."]}, "run_times": {"this_property": ["Our DFT code, r²SCAN+rVV10 single point with Bader charges (14 atoms, 90 k-points): 9 s on 16 vCPUs (AMD EPYC)."]}}